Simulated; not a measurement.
{"formula": "Ti5NbBi2", "space_group": "P-4m2", "property": "Bader charges", "method": {"name": "r²SCAN, with Bader's analysis of the density", "program": "our DFT code", "known_error": "In our tests on over 100 crystals, our DFT code's and VASP's mean charges of an element differed by 0.01 e in the median, and by about 0.3 e at most, in perchlorates, where our DFT code's match a calculation with all the electrons."}, "notes": ["Sites are numbered by element in the order of the structure's list, and are given only where an element's atoms differ by 0.05 e or more.", "A Bader charge is not an oxidation state: in a salt it's usually smaller, and in an alloy it also counts how the atoms share the space.", "Our own script averages the atoms' charges, and gives any maximum of the density on a bond between two like atoms of a non-metal or metalloid to those atoms.", "Electrons between the atoms, as in an electride, count as an atom's unless the density has a maximum there.", "The values leave out spin–orbit coupling.", "The remaining notes are on the crystal's structure and ground state.", "r²SCAN can give a metal moments that are too large, or that the real one lacks, and can choose the wrong order."], "structure": {"cell": {"a": 5.321, "c": 5.318}, "sites": [["Ti", "1a", 0, 0, 0], ["Ti", "4k", 0.2473, 0.5, 0.2643], ["Nb", "1d", 0, 0, 0.5], ["Bi", "2g", 0, 0.5, 0.7628]], "relaxed_in": "r²SCAN", "starting_structure": "a guess, made by putting other elements into another crystal's structure, and relaxing or resizing it with learned potentials"}, "values": {"mean_charges_e": {"Ti": 0.68, "Nb": -0.4, "Bi": -1.49}, "charges_of_unlike_sites_e": {"Ti1": 0.88, "Ti2": 0.63}, "mean_basin_volumes_Å3": {"Ti": 14.2, "Nb": 21.8, "Bi": 29.0}}, "ground_state": {"method": "r²SCAN", "program": "our DFT code", "energy_above_hull_meV_per_atom": 26, "magnetic_order": "ferromagnetic"}, "run_times": {"this_property": ["Our DFT code, r²SCAN single point with Bader charges (8 atoms, 600 k-points, spin-polarised): 2.0 min on 4 vCPUs (AMD EPYC)."]}}